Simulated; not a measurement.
{"formula": "MgPtCm2O6", "space_group": "P2_1/c", "property": "magnetic ordering temperature, exchange couplings and magnons", "method": {"name": "r²SCAN fit to collinear orders' energies, with a classical Monte Carlo", "program": "The DFT code and UppASD 6.0.2", "known_error": "Our tests had too few crystals with such spins to give its error."}, "notes": ["The couplings are from the energies of collinear orders, with the relaxed crystal held. 23 runs were made, in cells of up to 40 atoms. The k-meshes have 24 to 36 points.", "The Curie–Weiss temperature is much rougher than an ordering temperature, and can have the wrong sign where couplings compete.", "With the same couplings, quantum spins S would have mean-field and Curie–Weiss temperatures (S + 1)/S times as large as these classical ones.", "The remaining notes are on the crystal's structure and ground state.", "Nearly all the compounds of Cm from which the hull is built are copies of like elements' compounds, so a missing competing phase is likelier than usual.", "The gap in r²SCAN is typically 20 to 30% too narrow, by our tests.", "With spin–orbit coupling a gap in r²SCAN is usually too narrow, so it needn't be nearer the real one than the gap without.", "r²SCAN can choose the wrong magnetic order, or give one to a crystal that really has none."], "values": {"neel_temperature_K": null}, "structure": {"cell": {"a": 5.44, "b": 5.703, "c": 9.496, "beta": 124.74}, "sites": [["Mg", "2a", 0, 0, 0], ["Pt", "2d", 0.5, 0, 0.5], ["Cm", "4e", 0.2661, 0.0623, 0.7494], ["O", "4e", 0.1509, 0.0319, 0.2521], ["O", "4e", 0.2513, 0.6993, 0.0516], ["O", "4e", 0.3593, 0.2038, 0.0528]], "relaxed_in": "r²SCAN", "starting_structure": "a guess, made by putting other elements into another crystal's structure, with its cell estimated from like compounds, by learned potentials and a fit to DFT's volumes"}, "ground_state": {"method": "r²SCAN", "program": "dft", "energy_above_hull_meV_per_atom": 0, "magnetic_order": "antiferromagnetic"}, "notes_on_the_results": {"notes": ["Because of the f moments of Cm, none of the figures below is given as a value.", "They are fitted to E = −Σ J e·e over pairs of unit vectors, so a positive J favours parallel spins. There are 14 couplings, out to 6.6 Å, which take in those of longer bonds. Of the couplings, 2 are too small to tell from none, and taken as none. The fit misses the energies by 0.01 meV per spin, where those energies span 10 meV per spin. The spins are Cm 7.0 μB, by the orders' net moments. Spin–orbit coupling is left out, and the functional describes the f moments of Cm badly, so what follows may be far from the truth.", "The chief couplings in meV, each with the first atom's number of such neighbours and how their spins lie: Cm–Cm −2.07 (2 at 3.82 Å, opposed), −2.07 (1 at 3.96 Å, opposed), −1.68 (1 at 3.98 Å, opposed), −1.02 (2 at 4.07 Å, opposed), −0.08 (2 at 5.22 Å, parallel), −0.07 (2 at 5.22 Å, parallel), +0.02 (2 at 5.44 Å, parallel), −0.03 (2 at 5.70 Å, parallel), +0.03 (2 at 5.94 Å, parallel), −0.24 (1 at 6.34 Å, opposed), −0.01 (1 at 6.34 Å, opposed), −0.04 (1 at 6.57 Å, opposed).", "All of one atom's couplings add up to: Cm +9.96 meV. In such a sum each counts as positive where it favours this order. In the model, parallel spins lie 10 meV per spin above this order, with the structure held.", "In the model this order is stable against every small turn, so no spiral, canting or other order lies lower.", "In a classical Monte Carlo (UppASD) it orders at 27 K, against 39 K in mean field. The Curie–Weiss temperature is −41 K for these classical spins.", "Magnons, by UppASD's linear spin-wave theory without anisotropy: their band is 2.9 meV wide, and long waves travel at 1.1 km/s."]}, "run_times": {"this_property": ["r²SCAN single point, 3 runs (20 atoms, 36 k-points, spin-polarised): 54 to 77 s each on 4 vCPUs (Intel Xeon), summing to 3.5 min.", "r²SCAN single point, 20 runs (spin-polarised): from 14 s to 1.8 min (both of those: 40 atoms, 24 k-points) on 16 vCPUs, summing to 15 min.", "UppASD, classical Heisenberg Monte Carlo temperature scan with the model's ground state and spin waves (4 spins and 38 couplings per cell, supercells of some thousands of spins): 19 s on 16 vCPUs (Intel Xeon).", "Together these used 4.4 vCPU-hours."]}}